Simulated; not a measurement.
{"material": "R3m BaTiO₃(11-20) on F-43m SiGe(110)", "family": "junctions of semiconductors and insulators", "design": {"substrate": "SiGe", "film": "BaTiO3 R3m", "fit": 1}, "method": "One abrupt interface between two stoichiometric slabs in vacuum, at 0 K, with the film strained to the substrate. Indices are on the axes of each space group's standard setting. Each crystal was relaxed beforehand in r²SCAN+rVV10 in VASP. The learned potential PET-MAD ranked its faces and endings, and with D3 chose the arrangement, and but for magnetic metals and some other magnets set the film's thinning and inner displacements and each slab's far face, which DFT holds as they are. r²SCAN+rVV10 in our DFT code (PAW, 480 eV, dipole correction) relaxed up to 6 Å on each side of the interface, and the same atoms of each slab alone, for up to three pairs of endings. The values are those of the pair with the highest work of separation less the cost of its two cuts, which is the potential's less what the bare slabs gain in DFT. Band edges are those of the unstrained bulk crystals in HSE06, plus any spin–orbit shift from r²SCAN in VASP, lined up by the atoms' potentials in each slab's middle, and followed to the interface along any field there.", "check_against_measurements": {"summary": "The valence offsets were compared with published measurements on 103 pairs, whatever face was measured, and the conduction offsets on 40, many of them derived from measured gaps. They were 0.91 and 0.93 eV off (root mean square). Half of the valence offsets were within 0.38 eV, but 19 missed by over 1 eV, and the worst by 3.9 eV. Sorted afterwards, those with a face that is said to be made neutral by a partly filled plane, or with a warning of a field, did no better than predicting no change, and those with a gap of over 6 eV were about 1.2 eV off. The work and the dipole are unchecked. About a fifth of the library was added after this comparison: most of its magnets, ordered alloys and semimetals, every crystal of over 24 atoms, and those with Pr, Nd or a noble gas.", "properties": {"valence offset": {"bar": "missed, with a mean error in a change of 0.92 eV, against a bar of 0.35 and 1.76 for predicting no change", "least_change_taken_as_resolved": "0.95 eV"}, "conduction offset": {"bar": "missed, with a mean error in a change of 0.70 eV, against a bar of 0.35 and 1.42 for predicting no change", "least_change_taken_as_resolved": "0.95 eV"}}}, "known_limit": "Our DFT code often warns that a k-mesh, which is shifted off Γ, lacks the crystal's symmetry. For 107 bulk crystals with that warning, the HSE06 gaps were within 0.1 eV of VASP's. Its effect on the slabs is untested.", "warnings": ["Nothing tests how far the two crystals would react in time, or whether this interface could be grown. Other faces, endings or oxygen contents can give very different values."], "caution": "Some of these results are doubtful; see the notes after them.", "substrate": {"formula": "SiGe", "space_group": "F-43m", "lattice_lengths_A": [5.53, 5.53, 5.53], "face": "(110)", "cells_in_the_ending": 1, "outer_planes_before_relaxing": "SiGe, SiGe at 2.0 Å", "on_the_relaxed_bare_face": "each element's outermost atom lies at a depth of 0.0 Å for Ge and 0.8 Å for Si", "hse06_gap_eV": 1.01, "r2scan_rvv10_gap_without_spin_orbit_coupling_eV": 0.72, "spin_orbit_coupling_included": true, "bare_ionisation_energy_eV": 5.11, "bare_electron_affinity_eV": 4.1}, "film": {"formula": "BaTiO3", "space_group": "R3m", "lattice_lengths_A": [5.654, 5.654, 6.944], "face": "(11-20)", "cells_in_the_ending": 1, "outer_planes_before_relaxing": "O, BaTiO at 1.4 Å, O₂ at 2.8 Å (the cut goes through a plane of O₂, and leaves it partly filled, with O)", "on_the_relaxed_bare_face": "each element's outermost atom lies at a depth of 0.0 Å for O, 1.1 Å for Ba and 1.3 Å for Ti", "note": "The lattice lengths are the unstrained crystal's, and the bare levels the strained film's.", "hse06_gap_eV": 3.67, "r2scan_rvv10_gap_without_spin_orbit_coupling_eV": 2.6, "spin_orbit_coupling_included": true, "bare_ionisation_energy_eV": 7.18, "bare_electron_affinity_eV": 3.51}, "fit": "1 cell of BaTiO₃(11-20) on 1 of SiGe(110), with [1-10-1] along [1-10], in 21.6 Å² and 61 atoms; the film is strained by −2.2% and −2.5% in the plane and +1.6% along its normal", "values": {"valence_offset_eV": -3.47, "conduction_offset_eV": -0.81, "work_of_separation_J_per_m2": 1.78, "shortest_distance_across_A": 1.7, "interface_dipole_eV": -1.4, "alignment": "staggered (type II), with the lower conduction edge in BaTiO₃ and the higher valence edge in SiGe"}, "standard_errors": {"valence_offset_eV": 0.2, "conduction_offset_eV": 0.2, "interface_dipole_eV": 0.2}, "definitions": {"valence_offset_eV": "The film's valence edge less the substrate's.", "conduction_offset_eV": "The film's conduction edge less the substrate's.", "work_of_separation_J_per_m2": "The energy to part the interface into two relaxed slabs, with the film still strained.", "shortest_distance_across_A": "The shortest distance between an atom of the substrate and one of the film.", "interface_dipole_eV": "How far joining raises the film's levels against the substrate's, from where a common vacuum level puts them.", "standard_errors": "Rough allowances for tied endings, a field in a slab, charge in r²SCAN's bands or a semimetal's gap on the k-mesh. They aren't statistical, and leave out the method's own error."}, "search": ["the learned potential PET-MAD, with D3's dispersion, relaxed 32 placings, and has a work of separation of 1.95 J/m² for this one", "SiGe ends, before relaxing and in one cell of its face, in SiGe, SiGe at 2.0 Å", "BaTiO₃ ends, before relaxing and in one cell of its face, in O, BaTiO at 1.4 Å, O₂ at 2.8 Å (the cut goes through a plane of O₂, and leaves it partly filled, with O)", "the far face of SiGe, away from the interface, is capped with hydrogen, which the count of atoms includes"], "other_endings": [], "bonding": "shortest distance across 1.70 Å (O–Si, the film's atom first); contacts within 1.17 times their covalent radii and 0.7 Å of both atoms' shortest: O–Si 4.6 per nm² at 1.70 Å, Ba–Ge 4.6 per nm² at 3.31 Å", "structure": {"cell_A": [[3.911, 0.0, 0.0], [0.0, 5.53, 0.0], [0.0, 0.0, 57.6]], "symbols": "Ge Si Ge Si Ge Si Ge Si Ge Si Ge Si Ge Si Ge Si Ge Si Ge Si Ge Si Ge Si H H O Ba Ti O O O Ba Ti O O O Ba Ti O O O Ba Ti O O O Ba Ti O O O Ba Ti O O O Ba Ti O O", "substrate_atoms": 26, "positions_from_the_learned_potential_A": [[1.96, 2.75, 8.02], [0.01, 1.4, 8.01], [0.01, 0.0, 9.94], [1.96, 4.15, 9.94], [1.96, 2.77, 11.9], [0.0, 1.38, 11.89], [0.0, 0.0, 13.85], [1.96, 4.15, 13.85], [1.96, 2.77, 15.81], [0.0, 1.38, 15.81], [0.0, 5.53, 17.76], [1.96, 4.15, 17.76], [1.96, 2.77, 19.72], [0.0, 1.38, 19.72], [0.0, 0.0, 21.67], [1.96, 4.15, 21.67], [1.96, 2.77, 23.63], [0.0, 1.38, 23.63], [3.91, 5.53, 25.57], [1.95, 4.13, 25.62], [1.95, 2.74, 27.58], [3.9, 1.35, 27.54], [3.9, 0.11, 29.54], [1.95, 4.24, 29.49], [1.96, 3.64, 6.77], [0.01, 0.52, 6.8], [1.96, 3.28, 50.83], [3.91, 1.92, 49.78], [1.95, 4.48, 49.56], [0.0, 4.85, 49.67], [1.96, 3.36, 48.15], [1.96, 0.65, 48.24], [3.9, 4.68, 46.73], [1.93, 1.82, 46.79], [0.01, 1.96, 46.78], [1.96, 0.59, 45.36], [1.96, 3.36, 45.32], [3.9, 1.89, 43.9], [1.92, 4.58, 43.9], [0.02, 4.72, 43.9], [1.96, 3.36, 42.48], [1.96, 0.59, 42.44], [3.9, 4.65, 41.02], [1.92, 1.82, 41.02], [0.02, 1.96, 41.03], [1.96, 0.59, 39.61], [1.96, 3.36, 39.57], [3.9, 1.89, 38.15], [1.92, 4.58, 38.15], [0.02, 4.72, 38.15], [1.96, 3.32, 36.71], [1.96, 0.56, 36.64], [3.91, 4.69, 35.32], [1.95, 1.87, 35.3], [3.91, 1.95, 35.25], [1.95, 0.64, 33.76], [1.96, 3.34, 33.83], [0.0, 2.0, 32.25], [1.96, 4.64, 32.59], [3.91, 4.78, 32.5], [1.95, 3.48, 31.0]], "relaxed_positions_A": [[1.96, 2.75, 8.02], [0.01, 1.4, 8.01], [0.01, 0.0, 9.94], [1.96, 4.15, 9.94], [1.96, 2.77, 11.9], [0.0, 1.38, 11.89], [0.0, 0.0, 13.85], [1.96, 4.15, 13.85], [1.96, 2.77, 15.81], [0.0, 1.38, 15.81], [0.0, 5.53, 17.76], [1.96, 4.15, 17.76], [1.96, 2.77, 19.72], [0.0, 1.38, 19.72], [0.0, 0.0, 21.67], [1.96, 4.15, 21.67], [1.96, 2.77, 23.63], [0.0, 1.38, 23.63], [3.91, 5.53, 25.57], [1.95, 4.14, 25.62], [1.95, 2.75, 27.57], [3.91, 1.36, 27.54], [3.91, 0.09, 29.52], [1.95, 4.24, 29.49], [1.96, 3.64, 6.77], [0.01, 0.52, 6.8], [1.96, 3.25, 50.84], [3.91, 1.89, 49.79], [1.96, 4.45, 49.57], [0.01, 4.82, 49.68], [1.96, 3.33, 48.16], [1.96, 0.62, 48.25], [3.91, 4.65, 46.74], [1.94, 1.79, 46.8], [0.01, 1.94, 46.79], [1.96, 0.57, 45.37], [1.96, 3.33, 45.33], [3.9, 1.86, 43.91], [1.93, 4.55, 43.91], [0.02, 4.69, 43.91], [1.96, 3.33, 42.49], [1.96, 0.57, 42.45], [3.9, 4.62, 41.03], [1.93, 1.79, 41.03], [0.02, 1.93, 41.04], [1.96, 0.57, 39.62], [1.96, 3.33, 39.58], [3.9, 1.86, 38.16], [1.93, 4.55, 38.16], [0.02, 4.69, 38.16], [1.96, 3.28, 36.72], [1.96, 0.52, 36.66], [3.91, 4.66, 35.33], [1.96, 1.84, 35.32], [3.91, 1.91, 35.25], [1.96, 0.61, 33.74], [1.96, 3.31, 33.84], [0.0, 1.95, 32.25], [1.96, 4.6, 32.6], [3.91, 4.72, 32.54], [1.95, 3.46, 31.0]], "largest_force_eV_per_A": 0.012}, "notes_on_the_results": {"warnings": ["Alone, the slab of SiGe has states deep in its gap, as a face that isn't fully reconstructed does. Its bare levels, the dipole and the work may therefore be far from a real surface's, and so may the line-up where the crystals hardly bond.", "The slab of BaTiO₃ carries a field, by which its levels are put 0.25 eV lower at the interface than in its middle. The values are less sure for that.", "BaTiO₃'s bare levels, and so the dipole, are those of its partly filled plane, and may be far from a real surface's. So may the line-up, where the crystals hardly bond.", "In r²SCAN's narrower gaps the two crystals' bands overlap, so charge that passes between them may make the offsets too small."]}, "run_times": ["structure search with the learned potential PET-MAD and D3 (61 atoms): 177 s on 16 vCPUs (AMD EPYC).", "r²SCAN+rVV10 potentials and edges of a bulk crystal in our DFT code, 2 runs (2 to 5 atoms): 3 to 8 s each on 16 vCPUs (AMD EPYC, Intel Xeon).", "HSE06 band edges of a bulk crystal in our DFT code, 2 runs (2 to 5 atoms): 4 to 6 s each on 16 vCPUs (AMD EPYC).", "r²SCAN+rVV10 relaxation of a slab in our DFT code, 3 runs (26 to 61 atoms): 32 to 96 s each on 16 vCPUs (AMD EPYC).", "r²SCAN+rVV10 single point of a slab in our DFT code, 3 runs (26 to 61 atoms): 15 to 65 s each on 16 vCPUs (AMD EPYC)."]}